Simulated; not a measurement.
{"formula": "Fr6H5I", "space_group": "C2/m", "property": "orbital make-up of the electronic states", "method": {"name": "r²SCAN+rVV10, with Löwdin's projections of the states", "program": "our DFT code", "known_error": "In our tests on 61 crystals, our DFT code and VASP agreed within 0.05 eV on a centre and 1 point on a share nine times in ten, but another choice of orbitals often changes a share by 10 to 60% of itself, and typically moves a centre by 0.1 eV, or by 0.3 for an early metal's d and 0.7 for a metal's p."}, "notes": ["Our DFT code projects the states on free atoms' orbitals, made orthogonal by Löwdin's method, and our own script averages over energy, so counts and shares are approximate.", "A shell's centre is the mean energy of the middle 80% of its filled states, over all its element's atoms, and its marks are the means around their 10% and 90% points. Its count includes its share of the bonds, so a formally empty shell has one too.", "Energies are from the valence-band top, and states are counted down to −12 eV, or −17 for I 5p. A shell may have gaps between its marks, so its centre is a mean and needn't be a level. Weight in a distant band can pull a mark far out, and the centre too.", "The shares of the highest filled and the lowest empty state are means over any states that are degenerate with them. Those within 0.3 eV can differ, since a flatter band nearby can outweigh that state.", "These states are calculated without spin–orbit coupling, which would split I 5p.", "The remaining notes are on the crystal's structure and ground state.", "Nearly all the compounds of Fr from which the hull is built are copies of like elements' compounds, so a missing competing phase is likelier than usual.", "The gap in r²SCAN+rVV10 is typically 20 to 30% too narrow, by our tests."], "caution": "Some of these results are doubtful; see the notes after them.", "values": {"filled_shells": {"H 1s": {"electrons_per_atom": 1.6, "centre_eV": -0.41, "lower_mark_eV": -1.3, "upper_mark_eV": -0.1}, "I 5p": {"electrons_per_atom": 5.7, "centre_eV": -2.08, "lower_mark_eV": -2.5, "upper_mark_eV": -1.9}}, "shares_within_0.3_eV_of_the_valence_band_top_percent": {"H 1s": 84, "I 5p": 1, "the rest": 15}, "shares_within_0.3_eV_of_the_conduction_band_bottom_percent": {"H 1s": 3, "I 5p": 2, "the rest": 95}, "shares_of_the_highest_filled_state_percent": {"H 1s": 91, "the rest": 9}, "shares_of_the_lowest_empty_state_percent": {"I 5p": 5, "the rest": 95}}, "structure": {"cell": {"a": 8.309, "b": 14.245, "c": 8.214, "beta": 110.04}, "sites": [["Fr", "4i", 0.2295, 0, 0.7843], ["Fr", "8j", 0.2156, 0.188, 0.2399], ["H", "2a", 0, 0, 0], ["H", "4g", 0, 0.3429, 0], ["H", "4h", 0, 0.1717, 0.5], ["I", "2d", 0, 0.5, 0.5]], "relaxed_in": "r²SCAN+rVV10", "starting_structure": "a guess, made by putting other elements into another crystal's structure, with its cell estimated from like compounds, by learned potentials and a fit to DFT's volumes"}, "ground_state": {"method": "r²SCAN+rVV10", "program": "our DFT code", "energy_above_hull_meV_per_atom": 46, "magnetic_order": "none"}, "notes_on_the_results": {"notes": ["The rest of the states lies in shells that aren't named, such as most elements' outer s, or in no orbital, as between the atoms. At the conduction-band bottom it is so large that the named shells are a poor description. Most metals' empty p shells aren't projected on, so their neighbours' counts and shares take in part of that weight."]}, "run_times": {"this_property": ["Our DFT code, r²SCAN+rVV10 single point with density of states (12 atoms, 4×4×4 k-mesh, 448-point k-mesh for the density of states): 67 s on 16 vCPUs (Intel Xeon)."]}}